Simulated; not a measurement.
{"formula": "TiRu3P2", "space_group": "Pmc2_1", "property": "plasma frequency and Fermi velocity", "method": {"name": "r²SCAN", "program": "The DFT code and BoltzTraP2 26.3.1", "known_error": "In our tests on 28 metals, its plasma frequencies missed the measured ones by 13% in the median and were mostly too high, most of all in the magnets Fe and FeSn, at 1.7 and 2.6 times the measured."}, "notes": ["BoltzTraP2 interpolated the bands from 224 irreducible k-points. The sums over the Fermi surface are at 300 K, without spin–orbit coupling. The plasma frequency is Drude's, unscreened. All electrons are taken to have one mean free path λ, which isn't calculated. Correlations that make electrons heavier are left out."], "caution": "Some of these results are doubtful; see the notes after them.", "structure": {"cell": {"a": 3.75, "b": 6.813, "c": 6.288}, "sites": [["Ti", "2a", 0, 0.0867, 0], ["Ru", "2a", 0, 0.317, 0.377], ["Ru", "2b", 0.5, 0.1933, 0.6737], ["Ru", "2b", 0.5, 0.4044, 0.0586], ["P", "2a", 0, 0.3805, 0.7414], ["P", "2b", 0.5, 0.132, 0.291]], "relaxed_in": "r²SCAN", "starting_structure": "a guess, made by putting other elements into another crystal's structure, and relaxing or resizing it with learned potentials"}, "values": {"plasma_frequency_eV": 1.33, "rms_fermi_velocity_1e5_m_per_s": 1.77, "resistivity_times_mean_free_path_1e-16_ohm_m2": 52.2, "lowest_plasma_frequency_eV": 1.16, "highest_plasma_frequency_eV": 1.48, "resistivity_times_mean_free_path_along_best_axis_1e-16_ohm_m2": 45.9, "resistivity_times_mean_free_path_along_worst_axis_1e-16_ohm_m2": 65.8}, "ground_state": {"method": "r²SCAN", "program": "dft", "energy_above_hull_meV_per_atom": 0, "magnetic_order": "none"}, "notes_on_the_results": {"notes": ["The plasma frequency is 1.48 eV along b, 1.34 along c and 1.16 along a, with a root mean square of 1.33. On their own k-mesh, these sums have 0.29 states per eV and atom at the Fermi level.", "The resistivity times λ is 45.9 × 10⁻¹⁶ Ω m² along b, 48.9 along c and 65.8 along a, with a harmonic mean of 52.2.", "In this method it has few carriers, whose number rests on a slight overlap of the bands, so these figures are only rough."]}, "run_times": {"this_property": ["r²SCAN single point with band energies, 3 runs (12 atoms, 300 k-points): from 12 s (bands at 90 k-points) to 29 s (bands at 320 k-points) on 16 vCPUs (AMD EPYC), summing to 57 s.", "BoltzTraP2, band interpolation and Boltzmann transport, 2 runs (12 atoms): 3 s (5 bands, 90 irreducible k-points) and 3 s (6 bands, 224 irreducible k-points) on 4 vCPUs (AMD EPYC).", "Together these used 16 vCPU-minutes."]}}